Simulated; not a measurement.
{"series": "Reactions with PH3 in the gas: protolysis, by its H–PH2, at a precursor's CH2CHCH2", "what_changes": "the precursor, which may be a fragment of one or the product of its earlier exchanges, and may never have been made", "about": "These values are gathered from the members' own records, and the series may have further members that aren't given here. A pair of members is compared in the methods that have both. The methods disagree on it if two put it in opposite orders, each by more than any stated margin, and it's otherwise too close to tell if one is within that margin. Signs are counted likewise. A percentage is null where the mean size is within the margin. Agreement between methods doesn't show that they're right.", "quantities": [{"quantity": "the reaction's enthalpy at 298 K, in kJ/mol", "methods_and_checks": ["Single points in def2-TZVPD in PySCF, on ωB97X-D3(BJ) structures (or in a few cases ωB97X-V's) that the learned potential OrbMol-v2 proposed, with harmonic thermal terms. Each is one reaction of free molecules in the gas, which was listed by rule, and the pair may react faster in another way. Against measurements on small molecules, ωB97M-V missed three of our five marks. Its reaction enthalpies are off by 7 kJ/mol on average (8%) in 27 cases with no transition metal, which passed, and by 20 (24%) in 14 with one, which missed. Its 16 rates of abstraction are off threefold on average, which passed. Its 12 other rates are off twentyfold, and their changes between like cases by 106%, which missed. The worst are its only two of transition metals: Ti(NMe2)4 with NH3 is ten million times too slow, for no known reason, and Fe(CO)4 with H2, which changes spin, 20,000 times too fast. Its 20 activation energies are off by 7 kJ/mol (42%), which missed. In that order CCSD(T), which lacks that Ti case, is off by 6%, 16%, elevenfold, eightfold and 21%. Four more cases have no calculated rate. Nearly all the rates are of silanes and germanes, and none is of Mo, W, Ru, Rh or Ir, nor of an exchange between centres, a silylation, an addition to an oxo or a transfer of O."], "members": [{"member": "Ni(CH2CHCH2)2 + PH3 → Ni(CH2CHCH2)(PH2) + CH3CHCH2", "note": "Its own record has doubts.", "ωB97M-V": 67.4, "PW6B95-D3(BJ)": 62.3, "PBE0-D3(BJ)": 61.1, "r²SCAN-D4": 68.8}, {"member": "Ni(CH2CHCH2)Cp + PH3 → Ni(PH2)Cp + CH3CHCH2 (Cp is cyclopentadienyl, C5H5) (Ni(PH2)Cp as a triplet)", "note": "Its own record has doubts.", "ωB97M-V": 35.8, "PW6B95-D3(BJ)": 31.5, "PBE0-D3(BJ)": 27.3, "r²SCAN-D4": 67.4}, {"member": "Rh(CH2CHCH2)(CO)2 + PH3 → Rh(PH2)(CO)2 + CH3CHCH2", "ωB97M-V": 74.4, "PW6B95-D3(BJ)": 65.7, "PBE0-D3(BJ)": 64.2, "r²SCAN-D4": 67.3}, {"member": "Rh(CH2CHCH2)3 + PH3 → Rh(CH2CHCH2)2(PH2) + CH3CHCH2", "ωB97M-V": -12.3, "PW6B95-D3(BJ)": -21.5, "PBE0-D3(BJ)": -21.1, "r²SCAN-D4": -15.7}], "agreement": {"margin": 4.0, "all methods": {"on_each_member's_sign": {"agree": 4, "disagree": 0}, "on_each_pair's_order": {"agree": 3, "disagree": 0, "too_close_to_tell": 3}}, "PW6B95-D3(BJ) against ωB97M-V": {"on_each_member's_sign": {"agree": 4, "disagree": 0}, "on_each_pair's_order": {"agree": 5, "disagree": 0, "too_close_to_tell": 1}, "mean_difference": -6.83, "mean_absolute_difference_as_percent_of_the_mean_size": 14.4, "mean_absolute_difference_in_changes_between_members_as_percent_of_their_mean_size": 6.3}, "PBE0-D3(BJ) against ωB97M-V": {"on_each_member's_sign": {"agree": 4, "disagree": 0}, "on_each_pair's_order": {"agree": 5, "disagree": 0, "too_close_to_tell": 1}, "mean_difference": -8.45, "mean_absolute_difference_as_percent_of_the_mean_size": 17.8, "mean_absolute_difference_in_changes_between_members_as_percent_of_their_mean_size": 4.1}, "r²SCAN-D4 against ωB97M-V": {"on_each_member's_sign": {"agree": 4, "disagree": 0}, "on_each_pair's_order": {"agree": 3, "disagree": 0, "too_close_to_tell": 3}, "mean_difference": 5.62, "mean_absolute_difference_as_percent_of_the_mean_size": 22.9, "mean_absolute_difference_in_changes_between_members_as_percent_of_their_mean_size": 41.4}}}, {"quantity": "the enthalpy of the fastest path's highest saddle over the free reactants at 298 K, in kJ/mol", "methods_and_checks": ["Single points in def2-TZVPD in PySCF, on ωB97X-D3(BJ) structures (or in a few cases ωB97X-V's) that the learned potential OrbMol-v2 proposed, with harmonic thermal terms. Each is one reaction of free molecules in the gas, which was listed by rule, and the pair may react faster in another way. Against measurements on small molecules, ωB97M-V missed three of our five marks. Its reaction enthalpies are off by 7 kJ/mol on average (8%) in 27 cases with no transition metal, which passed, and by 20 (24%) in 14 with one, which missed. Its 16 rates of abstraction are off threefold on average, which passed. Its 12 other rates are off twentyfold, and their changes between like cases by 106%, which missed. The worst are its only two of transition metals: Ti(NMe2)4 with NH3 is ten million times too slow, for no known reason, and Fe(CO)4 with H2, which changes spin, 20,000 times too fast. Its 20 activation energies are off by 7 kJ/mol (42%), which missed. In that order CCSD(T), which lacks that Ti case, is off by 6%, 16%, elevenfold, eightfold and 21%. Four more cases have no calculated rate. Nearly all the rates are of silanes and germanes, and none is of Mo, W, Ru, Rh or Ir, nor of an exchange between centres, a silylation, an addition to an oxo or a transfer of O."], "members": [{"member": "Ni(CH2CHCH2)2 + PH3 → Ni(CH2CHCH2)(PH2) + CH3CHCH2", "note": "Its own record has doubts.", "ωB97M-V": 97.4, "PW6B95-D3(BJ)": 95.3, "PBE0-D3(BJ)": 78.0, "r²SCAN-D4": 59.2}, {"member": "Ni(CH2CHCH2)Cp + PH3 → Ni(PH2)Cp + CH3CHCH2 (Cp is cyclopentadienyl, C5H5) (Ni(PH2)Cp as a triplet)", "note": "Its own record has doubts.", "ωB97M-V": 80.1, "PW6B95-D3(BJ)": 71.0, "PBE0-D3(BJ)": 48.5, "r²SCAN-D4": 43.6}, {"member": "Rh(CH2CHCH2)(CO)2 + PH3 → Rh(PH2)(CO)2 + CH3CHCH2", "ωB97M-V": 82.7, "PW6B95-D3(BJ)": 91.1, "PBE0-D3(BJ)": 74.8, "r²SCAN-D4": 70.1}, {"member": "Rh(CH2CHCH2)3 + PH3 → Rh(CH2CHCH2)2(PH2) + CH3CHCH2", "ωB97M-V": 50.0, "PW6B95-D3(BJ)": 37.6, "PBE0-D3(BJ)": 14.8, "r²SCAN-D4": 13.6}], "agreement": {"margin": 4.0, "all methods": {"on_each_member's_sign": {"agree": 4, "disagree": 0}, "on_each_pair's_order": {"agree": 4, "disagree": 1, "too_close_to_tell": 1}}, "PW6B95-D3(BJ) against ωB97M-V": {"on_each_member's_sign": {"agree": 4, "disagree": 0}, "on_each_pair's_order": {"agree": 5, "disagree": 0, "too_close_to_tell": 1}, "mean_difference": -3.8, "mean_absolute_difference_as_percent_of_the_mean_size": 10.3, "mean_absolute_difference_in_changes_between_members_as_percent_of_their_mean_size": 47.9}, "PBE0-D3(BJ) against ωB97M-V": {"on_each_member's_sign": {"agree": 4, "disagree": 0}, "on_each_pair's_order": {"agree": 4, "disagree": 0, "too_close_to_tell": 2}, "mean_difference": -23.5, "mean_absolute_difference_as_percent_of_the_mean_size": 30.3, "mean_absolute_difference_in_changes_between_members_as_percent_of_their_mean_size": 65.0}, "r²SCAN-D4 against ωB97M-V": {"on_each_member's_sign": {"agree": 4, "disagree": 0}, "on_each_pair's_order": {"agree": 4, "disagree": 1, "too_close_to_tell": 1}, "mean_difference": -30.9, "mean_absolute_difference_as_percent_of_the_mean_size": 39.9, "mean_absolute_difference_in_changes_between_members_as_percent_of_their_mean_size": 53.1}}}]}